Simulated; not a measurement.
{"title": "H dissolved in RuTi, between its sites and at its vacancies", "series": ["H in intermetallic compounds, at vacancies", "H in intermetallic compounds, between the sites", "Light impurities in RuTi, at Ru vacancies", "Light impurities in RuTi, at Ti vacancies", "Light impurities in RuTi, between the sites"], "method": "Plane-wave PAW DFT in VASP 6.6.1, in a neutral periodic cell of the ideal crystal, of fixed size, with no spin–orbit coupling. The supercells have no spin, though PBEsol tested the guest's main structures for a moment. The learned potentials PET-OMat-S 1.0 and PET-MAD-S 1.6 proposed structures and shaped the optimiser's steps, and give none of the values. r²SCAN relaxed them with quicker settings: a coarse 2×2×2 k-mesh, a smearing of 0.2 eV, a cutoff of 400 eV, and softer PAW datasets, some with fewer semicore shells. Those also gave the guest's force constants, by central differences with the host held still. Its final energies are single points at 500 eV, with the recommended or harder datasets, on a 5×5×5 mesh in the coarse mesh's density (Harris's energy), extrapolated from a smearing of 0.1 eV to none. For those each structure was given any symmetry that it had within 0.1 Å, and stretched to those datasets' lattice, which was relaxed at 800 eV. r²SCAN+rVV10, PBEsol and RPBE gave single points at those structures on the coarse mesh, stretched to each one's own lattice (for r²SCAN+rVV10 only to first order, by the pressure), and take r²SCAN's correction for the mesh and its force constants. Each relaxed its own gases and elements.", "search": "Each potential relaxed the guest from starts all over the crystal and within 2.8 Å of each vacancy, and shook the lowest forms. Forms with a neighbour of another element in the vacancy, and the guest at that neighbour's site, were also sought. r²SCAN screened the unlike low ones by single points, and relaxed the likeliest. A lower form can be missed, and the guest meets no other defect or guest. Twenty random cases were searched again, harder and from another seed but with the same potentials. They gave no lower interstitial, and one trap that was 0.04 eV lower. ", "definitions": "A solution energy is that of putting one guest atom in the crystal, in the lowest form found, and is positive where that costs energy. It's static unless it has the zero-point energies, of the guest and the gas alone. At a vacancy the guest may take the empty site or lie beside it, and the removed atom joins its own pure element (hexagonal close-packed Ru; hexagonal close-packed Ti), so those energies are lower in a crystal that is poor in that element, and the sites are not for one equilibrium. A binding energy is that gained when an interstitial guest meets a vacancy that is already there. A solubility is the guests per host atom in equilibrium with 1 bar of each named gas, for an ideal gas and guests that don't meet. Above about −2 it only says how far the guest's activity must fall for the solution to be dilute, and any compound that the guest forms with the host would cap it. Values at a temperature count the guest's own harmonic vibrations and its equivalent places, but not the host's vibrations, expansion, melting or changes of phase, which can be worth a decade or two. A relaxation volume is the defect's swelling of the crystal at a fixed shape: the rise in the cell's pressure times its volume, over the bulk modulus for an even scaling of the perfect crystal. A free crystal's can differ much where the crystal is anisotropic or its atoms shift under pressure, and a small one even in sign. The strain energy is roughly what the even swelling would release, and hasn't been taken off.", "known_errors": "We found no sound measurement for this sort of guest and host, so these values are unchecked. In tests, a still finer mesh moved solution and binding energies by up to 0.07 eV (6%) in eight cases, harder datasets at 600 eV by up to 0.04 eV (1%) in six, and a self-consistent density moved five solution energies by up to 0.03 eV (1%). Seventeen metals' vacancies were within 3% of a second program's. The fine mesh's own correction can be 0.6 eV (20 to 60%), so the other methods, which borrow it, aren't wholly independent. The cell's size wasn't tested. Relaxation volumes come from the coarse mesh, and were up to 12% off for five interstitials, and probably about 20% for copper's vacancy, though one doubtful test gave 50%.", "doubts": ["Some of these results are doubtful; see the notes after them."], "host": {"name": "RuTi", "structure": "CsCl type", "space_group": "Pm-3m (221)", "r²SCAN lattice constants, Å": [3.072, 3.072, 3.072], "r²SCAN bulk modulus, under a uniform stretch with no relaxation, GPa": 229, "supercell": "108 sites, about 13 Å or more from their images", "formation energy, eV per atom": {"r²SCAN": -0.85, "r²SCAN+rVV10": -0.85, "PBEsol": -0.75, "RPBE": -0.74}, "r²SCAN mean Bader charges, e": {"Ru": -1.43, "Ti": 1.43}}, "forms": {"as an interstitial": {"solution energy, eV": {"from H₂ gas": {"static": {"r²SCAN": 0.5, "r²SCAN+rVV10": 0.49, "PBEsol": 0.38, "RPBE": 0.61}, "with zero-point energies": {"r²SCAN": 0.6, "r²SCAN+rVV10": 0.58, "PBEsol": 0.48, "RPBE": 0.71}}}, "agreement": "r²SCAN, r²SCAN+rVV10, PBEsol and RPBE put the static solution energy from H₂ gas from 0.38 to 0.61 eV, a spread of 46% of r²SCAN's value.", "log₁₀ of the solubility in this form": {"under H₂": {"100 °C": {"r²SCAN": -10.0, "r²SCAN+rVV10": -9.8, "PBEsol": -8.5, "RPBE": -11.6}, "400 °C": {"r²SCAN": -6.8, "r²SCAN+rVV10": -6.7, "PBEsol": -5.9, "RPBE": -7.6}, "800 °C": {"r²SCAN": -5.2, "r²SCAN+rVV10": -5.2, "PBEsol": -4.7, "RPBE": -5.8}}}, "r²SCAN's lowest form": {"form": "The guest lies 1.59 Å from the nearest site, which is one of Ru.", "guest's nearest atoms' distances, Å": {"Ru": [1.69, 1.69], "Ti": [1.97, 1.97]}, "guest's Bader charge, e": -0.43, "guest's Bader volume, Å³": 3.5, "quanta of the guest's vibrations, meV": [95, 104, 259], "relaxation volume, Å³": 3.8, "strain energy of the fixed cell, eV": 0.01, "atoms around the guest (x y z from it, Å)": "Ru 0.00 -1.63 0.43; Ru 0.00 1.63 0.43; Ti 1.59 0.00 -1.17; Ti -1.59 0.00 -1.17; Ti -1.56 0.00 1.97; Ti 1.56 0.00 1.97; Ru 0.00 1.54 -2.66; Ru 0.00 -1.54 -2.66; Ru -3.07 1.54 0.41; Ru -3.07 -1.54 0.41; Ru 3.07 1.54 0.41; Ru 3.07 -1.54 0.41"}}, "at the Ru vacancy": {"lone vacancy's formation energy, eV": {"r²SCAN": 2.87, "r²SCAN+rVV10": 2.99, "PBEsol": 2.7, "RPBE": 2.5}, "solution energy, with the making of the vacancy, eV": {"from H₂ gas": {"static": {"r²SCAN": 2.4, "r²SCAN+rVV10": 2.47, "PBEsol": 2.16, "RPBE": 2.25}, "with zero-point energies": {"r²SCAN": 2.46, "r²SCAN+rVV10": 2.53, "PBEsol": 2.23, "RPBE": 2.32}}}, "binding energy, eV": {"static": {"r²SCAN": 0.98, "r²SCAN+rVV10": 1.01, "PBEsol": 0.92, "RPBE": 0.86}, "with zero-point energies": {"r²SCAN": 1.01, "r²SCAN+rVV10": 1.04, "PBEsol": 0.95, "RPBE": 0.89}}, "agreement": "r²SCAN, r²SCAN+rVV10, PBEsol and RPBE put the static binding energy from 0.86 to 1.01 eV, a spread of 15% of r²SCAN's value.", "log₁₀ of the vacancies per host atom that would trap half of the guests": {"100 °C": {"r²SCAN": -13.6, "r²SCAN+rVV10": -14.1, "PBEsol": -12.8, "RPBE": -12.0}, "400 °C": {"r²SCAN": -7.6, "r²SCAN+rVV10": -7.8, "PBEsol": -7.1, "RPBE": -6.6}, "800 °C": {"r²SCAN": -4.8, "r²SCAN+rVV10": -4.9, "PBEsol": -4.5, "RPBE": -4.2}}, "in r²SCAN": {"form": "The guest lies 1.35 Å from the nearest site, which is one of Ru. Site with no atom of its own within 0.7 Å: Ru (1.3 Å from the guest).", "guest's nearest atoms' distances, Å": {"Ru": [1.73], "Ti": [2.16, 2.16, 2.16, 2.16]}, "guest's Bader charge, e": -0.46, "guest's Bader volume, Å³": 5.5, "quanta of the guest's vibrations, meV": [102, 102, 191], "relaxation volume, Å³": -1.6, "strain energy of the fixed cell, eV": 0.0, "atoms around the guest (x y z from it, Å)": "Ru 1.73 0.00 0.00; Ti 0.15 -1.53 1.53; Ti 0.15 1.53 -1.53; Ti 0.15 1.53 1.53; Ti 0.15 -1.53 -1.53; Ru -1.35 0.00 3.08; Ru -1.35 -3.08 0.00; Ru -1.35 3.08 0.00; Ru -1.35 0.00 -3.08"}}, "at the Ti vacancy": {"lone vacancy's formation energy, eV": {"r²SCAN": 3.86, "r²SCAN+rVV10": 4.02, "PBEsol": 3.63, "RPBE": 3.35}, "solution energy, with the making of the vacancy, eV": {"from H₂ gas": {"static": {"r²SCAN": 3.44, "r²SCAN+rVV10": 3.54, "PBEsol": 3.08, "RPBE": 3.15}, "with zero-point energies": {"r²SCAN": 3.46, "r²SCAN+rVV10": 3.56, "PBEsol": 3.11, "RPBE": 3.17}}}, "binding energy, eV": {"static": {"r²SCAN": 0.92, "r²SCAN+rVV10": 0.97, "PBEsol": 0.93, "RPBE": 0.81}, "with zero-point energies": {"r²SCAN": 0.99, "r²SCAN+rVV10": 1.04, "PBEsol": 1.0, "RPBE": 0.88}}, "agreement": "r²SCAN, r²SCAN+rVV10, PBEsol and RPBE put the static binding energy from 0.81 to 0.97 eV, a spread of 17% of r²SCAN's value.", "log₁₀ of the vacancies per host atom that would trap half of the guests": {"100 °C": {"r²SCAN": -13.9, "r²SCAN+rVV10": -14.5, "PBEsol": -14.0, "RPBE": -12.4}, "400 °C": {"r²SCAN": -8.0, "r²SCAN+rVV10": -8.3, "PBEsol": -8.0, "RPBE": -7.2}, "800 °C": {"r²SCAN": -5.3, "r²SCAN+rVV10": -5.5, "PBEsol": -5.3, "RPBE": -4.8}}, "in r²SCAN": {"form": "The guest lies 1.24 Å from the nearest site, which is one of Ti. Site with no atom of its own within 0.7 Å: Ti (1.2 Å from the guest).", "guest's nearest atoms' distances, Å": {"Ru": [1.81, 1.81], "Ti": [2.3, 2.3]}, "guest's Bader charge, e": -0.24, "guest's Bader volume, Å³": 4.6, "quanta of the guest's vibrations, meV": [35, 128, 155], "relaxation volume, Å³": -5.0, "strain energy of the fixed cell, eV": 0.01, "atoms around the guest (x y z from it, Å)": "Ru 1.55 0.65 0.65; Ru -1.55 0.65 0.65; Ti 0.00 -0.90 2.12; Ti 0.00 2.12 -0.90; Ru -1.55 0.68 -2.43; Ru 1.55 -2.43 0.68; Ru -1.55 -2.43 0.68; Ru 1.55 0.68 -2.43; Ti 0.00 2.20 2.20; Ti -2.99 -0.89 -0.89; Ti 2.99 -0.89 -0.89"}}}, "notes_on_the_results": {"doubts": ["At the guest at the Ti vacancy the guest is hardly held in one direction, so it was given a force constant of 0.3 eV/Å² there, and its entropy is rough."]}, "run_times": ["a perfect crystal, relaxed in r²SCAN in VASP, 4 runs (2 atoms): 64 to 251 s each on 32 vCPUs (AMD EPYC).", "a perfect crystal, relaxed in PBEsol in VASP, 3 runs (2 atoms): 33 to 151 s each on 32 vCPUs (AMD EPYC, Intel Xeon).", "a perfect crystal, relaxed in RPBE in VASP, 3 runs (2 atoms): 52 to 138 s each on 32 vCPUs (AMD EPYC).", "a perfect crystal, relaxed in r²SCAN+rVV10 in VASP, 3 runs (2 atoms): 94 to 262 s each on 32 vCPUs (AMD EPYC, Intel Xeon).", "a reference gas, relaxed in r²SCAN in VASP, with its vibrations (2 atoms): 197 s on 16 vCPUs (AMD EPYC).", "a reference gas, relaxed in PBEsol in VASP, with its vibrations (2 atoms): 195 s on 16 vCPUs (AMD EPYC).", "a reference gas, relaxed in RPBE in VASP, with its vibrations (2 atoms): 90 s on 16 vCPUs (AMD EPYC).", "a reference gas, relaxed in r²SCAN+rVV10 in VASP, with its vibrations (2 atoms): 550 s on 16 vCPUs (AMD EPYC).", "single points in r²SCAN and r²SCAN+rVV10 in VASP, with Bader charges by critic2, and r²SCAN's levels on the fine mesh, 7 runs (107 to 109 atoms): 3,050 to 9,628 s each on 32 vCPUs (AMD EPYC, Intel Xeon).", "a PBEsol single point in VASP, on the coarse mesh, 7 runs (107 to 109 atoms): 1,042 to 2,215 s each on 16 vCPUs (AMD EPYC, Intel Xeon).", "a RPBE single point in VASP, on the coarse mesh, 7 runs (107 to 109 atoms): 997 to 1,596 s each on 16 vCPUs (AMD EPYC, Intel Xeon).", "a search for forms and paths with the learned potential PET-OMat-S 1.0, which only proposes structures (109 atoms): 348 s on 8 vCPUs (Intel Xeon).", "a search for forms and paths with the learned potential PET-MAD-S 1.6, which only proposes structures (109 atoms): 1,145 s on 8 vCPUs (AMD EPYC).", "the choice of the next runs, with any further paths from the learned potential PET-OMat-S 1.0, 3 runs: 2 to 3 s each on 4 vCPUs (AMD EPYC).", "a r²SCAN single point in VASP, to screen a proposed structure, 11 runs (107 to 109 atoms): 908 to 1,967 s each on 16 vCPUs (AMD EPYC, Intel Xeon).", "a r²SCAN relaxation in VASP, with the guest's force constants, 5 runs (108 to 109 atoms): 1,850 to 6,404 s each on 32 vCPUs (AMD EPYC, Intel Xeon).", "a r²SCAN search for a saddle in VASP, with the guest's force constants and a descent to its ends (109 atoms): 2,666 s on 32 vCPUs (AMD EPYC).", "PBEsol single points in VASP, with and without spin, 4 runs (108 to 109 atoms): 1,743 to 2,368 s each on 16 vCPUs (AMD EPYC, Intel Xeon).", "a search for single sites' forms with the learned potential PET-MAD-S 1.6, which only proposes structures, 2 runs (107 atoms): 263 to 412 s each on 4 vCPUs (AMD EPYC).", "a search for single sites' forms with the learned potential PET-OMat-S 1.0, which only proposes structures, 2 runs (107 atoms): 197 to 323 s each on 4 vCPUs (AMD EPYC).", "a r²SCAN relaxation in VASP, 2 runs (107 atoms): 891 to 994 s each on 32 vCPUs (Intel Xeon).", "a search for the guest's forms at a vacancy with the learned potential PET-OMat-S 1.0, which only proposes structures, 4 runs (108 atoms): 85 to 216 s each on 8 vCPUs (AMD EPYC, Intel Xeon).", "a search for the guest's forms at a vacancy with the learned potential PET-MAD-S 1.6, which only proposes structures, 2 runs (108 atoms): 165 to 273 s each on 8 vCPUs (AMD EPYC)."]}